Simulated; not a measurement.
{"material": "P2₁/m HfSe₃(001) on Pna2₁ MgGeN₂(010)", "family": "junctions of semiconductors and insulators", "design": {"substrate": "MgGeN2", "film": "HfSe3", "fit": 1}, "method": "One abrupt interface between two stoichiometric slabs in vacuum, at 0 K, with the film strained to the substrate. Indices are on the axes of each space group's standard setting. Each crystal was relaxed beforehand in r²SCAN+rVV10 in VASP. The learned potential PET-MAD ranked its faces and endings, and with D3 chose the arrangement, and but for magnetic metals and some other magnets set the film's thinning and inner displacements and each slab's far face, which DFT holds as they are. r²SCAN+rVV10 in our DFT code (PAW, 480 eV, dipole correction) relaxed up to 6 Å on each side of the interface, and the same atoms of each slab alone, for up to three pairs of endings. The values are those of the pair with the highest work of separation less the cost of its two cuts, which is the potential's less what the bare slabs gain in DFT. Band edges are those of the unstrained bulk crystals in HSE06, plus any spin–orbit shift from r²SCAN in VASP, lined up by the atoms' potentials in each slab's middle, and followed to the interface along any field there.", "check_against_measurements": {"summary": "The valence offsets were compared with published measurements on 103 pairs, whatever face was measured, and the conduction offsets on 40, many of them derived from measured gaps. They were 0.91 and 0.93 eV off (root mean square). Half of the valence offsets were within 0.38 eV, but 19 missed by over 1 eV, and the worst by 3.9 eV. Sorted afterwards, those with a face that is said to be made neutral by a partly filled plane, or with a warning of a field, did no better than predicting no change, and those with a gap of over 6 eV were about 1.2 eV off. The work and the dipole are unchecked. About a fifth of the library was added after this comparison: most of its magnets, ordered alloys and semimetals, every crystal of over 24 atoms, and those with Pr, Nd or a noble gas.", "properties": {"valence offset": {"bar": "missed, with a mean error in a change of 0.92 eV, against a bar of 0.35 and 1.76 for predicting no change", "least_change_taken_as_resolved": "0.95 eV"}, "conduction offset": {"bar": "missed, with a mean error in a change of 0.70 eV, against a bar of 0.35 and 1.42 for predicting no change", "least_change_taken_as_resolved": "0.95 eV"}}}, "warnings": ["Nothing tests how far the two crystals would react in time, or whether this interface could be grown. Other faces, endings or oxygen contents can give very different values."], "substrate": {"formula": "MgGeN2", "space_group": "Pna2_1", "lattice_lengths_A": [5.491, 6.593, 5.162], "face": "(010)", "cells_in_the_ending": 1, "outer_planes_before_relaxing": "MgGeN₂, MgGeN₂ at 1.8 Å", "on_the_relaxed_bare_face": "each element's outermost atom lies at a depth of 0.0 Å for N, 0.2 Å for Mg and 0.4 Å for Ge", "hse06_gap_eV": 4.17, "r2scan_rvv10_gap_without_spin_orbit_coupling_eV": 3.33, "spin_orbit_coupling_included": true, "bare_ionisation_energy_eV": 6.53, "bare_electron_affinity_eV": 2.37}, "film": {"formula": "HfSe3", "space_group": "P2_1/m", "lattice_lengths_A": [5.377, 3.723, 9.495], "face": "(001)", "cells_in_the_ending": 1, "outer_planes_before_relaxing": "Se₂, Hf at 1.6 Å, Se at 2.6 Å", "on_the_relaxed_bare_face": "each element's outermost atom lies at a depth of 0.0 Å for Se and 1.7 Å for Hf", "note": "The lattice lengths are the unstrained crystal's, and the bare levels the strained film's.", "hse06_gap_eV": 0.83, "r2scan_rvv10_gap_without_spin_orbit_coupling_eV": 0.45, "spin_orbit_coupling_included": true, "bare_ionisation_energy_eV": 5.56, "bare_electron_affinity_eV": 4.73}, "fit": "3 cells of HfSe₃(001) on 2 of MgGeN₂(010), with [100] along [001], in 56.7 Å² and 168 atoms; the film is strained by −1.7% and −4.0% in the plane and +2.2% along its normal", "values": {"valence_offset_eV": 0.69, "conduction_offset_eV": -2.65, "work_of_separation_J_per_m2": 0.39, "shortest_distance_across_A": 2.9, "interface_dipole_eV": -0.29, "alignment": "straddling (type I), with the lower conduction edge in HfSe₃ and the higher valence edge in HfSe₃"}, "standard_errors": {}, "definitions": {"valence_offset_eV": "The film's valence edge less the substrate's.", "conduction_offset_eV": "The film's conduction edge less the substrate's.", "work_of_separation_J_per_m2": "The energy to part the interface into two relaxed slabs, with the film still strained.", "shortest_distance_across_A": "The shortest distance between an atom of the substrate and one of the film.", "interface_dipole_eV": "How far joining raises the film's levels against the substrate's, from where a common vacuum level puts them."}, "search": ["the learned potential PET-MAD, with D3's dispersion, relaxed 32 placings of 2 pairs of endings, and has a work of separation of 0.48 J/m² for this one", "MgGeN₂ ends, before relaxing and in one cell of its face, in MgGeN₂, MgGeN₂ at 1.8 Å", "HfSe₃ ends, before relaxing and in one cell of its face, in Se₂, Hf at 1.6 Å, Se at 2.6 Å"], "other_endings": ["in the same DFT with MgGeN₂ ending in another arrangement of the same planes, which ranks 0.11 J/m² behind: valence offset +0.59 eV, conduction offset −2.75 eV, dipole −0.35 eV and work of separation 0.39 J/m², with a bare ionisation energy of 6.50 eV for MgGeN₂ and Se–Mg nearest across (its joined cell's furthest atom, of Ge, moved 0.38 Å)"], "bonding": "shortest distance across 2.90 Å (Se–Mg, the film's atom first); contacts within 1.17 times their covalent radii and 0.7 Å of both atoms' shortest: Se–Mg 3.5 per nm² at 2.90–3.05 Å", "structure": {"cell_A": [[5.162, 0.0, 0.0], [0.0, 10.981, 0.0], [0.0, 0.0, 60.48]], "symbols": "N Ge Mg N N Mg Ge N N Ge Mg N N Mg Ge N N Ge Mg N N Mg Ge N N Ge Mg N N Mg Ge N N Ge Mg N N Mg Ge N N Ge Mg N N Mg Ge N N Ge Mg N N Mg Ge N N Ge Mg N N Mg Ge N N Ge Mg N N Mg Ge N N Ge Mg N N Mg Ge N N Ge Mg N N Mg Ge N N Ge Mg N N Mg Ge N Se Se Hf Se Se Hf Se Se Se Se Hf Se Se Hf Se Se Se Se Hf Se Se Hf Se Se Se Se Hf Se Se Hf Se Se Se Se Hf Se Se Hf Se Se Se Se Hf Se Se Hf Se Se Se Se Hf Se Se Hf Se Se Se Se Hf Se Se Hf Se Se Se Se Hf Se Se Hf Se Se", "substrate_atoms": 96, "positions_from_the_learned_potential_A": [[3.08, 2.25, 6.9], [2.46, 0.68, 7.33], [5.08, 2.25, 7.06], [0.71, 0.36, 7.17], [3.29, 5.14, 8.58], [2.57, 3.25, 8.63], [5.14, 5.09, 8.68], [0.48, 3.3, 8.79], [0.49, 0.56, 10.21], [5.11, 2.35, 10.32], [2.59, 0.47, 10.38], [3.26, 2.43, 10.44], [0.68, 3.08, 11.86], [5.16, 5.02, 11.96], [2.54, 3.15, 11.98], [3.07, 4.94, 12.1], [3.07, 2.2, 13.5], [2.54, 0.4, 13.62], [5.16, 2.28, 13.64], [0.68, 0.33, 13.74], [3.26, 5.16, 15.16], [2.58, 3.21, 15.26], [5.12, 5.09, 15.28], [0.49, 3.3, 15.39], [0.49, 0.55, 16.8], [5.12, 2.34, 16.91], [2.58, 0.47, 16.93], [3.26, 2.42, 17.04], [0.68, 3.08, 18.45], [5.16, 5.02, 18.56], [2.54, 3.15, 18.57], [3.07, 4.94, 18.69], [3.07, 2.2, 20.1], [2.54, 0.4, 20.21], [5.16, 2.28, 20.23], [0.69, 0.33, 20.34], [3.27, 5.18, 21.74], [2.59, 3.22, 21.81], [5.12, 5.1, 21.89], [0.49, 3.31, 21.97], [0.48, 0.55, 23.4], [5.15, 2.34, 23.5], [2.58, 0.48, 23.56], [3.29, 2.38, 23.58], [0.72, 3.1, 24.99], [5.11, 5.01, 25.24], [2.46, 3.43, 24.81], [3.09, 4.99, 25.22], [3.08, 7.74, 6.9], [2.46, 6.17, 7.33], [5.08, 7.74, 7.06], [0.71, 5.85, 7.17], [3.29, 10.63, 8.58], [2.57, 8.74, 8.63], [5.14, 10.58, 8.68], [0.48, 8.79, 8.79], [0.49, 6.05, 10.21], [5.11, 7.84, 10.32], [2.59, 5.96, 10.38], [3.26, 7.92, 10.44], [0.68, 8.57, 11.86], [5.16, 10.51, 11.96], [2.54, 8.64, 11.98], [3.07, 10.43, 12.1], [3.07, 7.69, 13.5], [2.54, 5.9, 13.62], [5.16, 7.77, 13.64], [0.68, 5.82, 13.74], [3.26, 10.65, 15.16], [2.58, 8.7, 15.26], [5.12, 10.58, 15.28], [0.49, 8.79, 15.39], [0.49, 6.04, 16.8], [5.12, 7.83, 16.91], [2.58, 5.96, 16.93], [3.26, 7.91, 17.04], [0.68, 8.57, 18.45], [5.16, 10.51, 18.56], [2.54, 8.64, 18.57], [3.07, 10.43, 18.69], [3.07, 7.69, 20.1], [2.54, 5.9, 20.21], [5.16, 7.77, 20.23], [0.69, 5.82, 20.34], [3.27, 10.66, 21.74], [2.58, 8.71, 21.83], [5.12, 10.58, 21.88], [0.48, 8.79, 21.97], [0.47, 6.05, 23.42], [5.13, 7.85, 23.52], [2.57, 6.01, 23.55], [3.28, 7.9, 23.62], [0.7, 8.65, 24.99], [5.11, 10.56, 25.25], [2.47, 8.92, 24.9], [3.09, 10.5, 25.28], [0.26, 10.03, 53.58], [2.65, 10.05, 53.57], [1.46, 8.21, 51.97], [4.04, 8.22, 50.91], [1.46, 10.05, 49.96], [4.04, 10.05, 48.93], [2.86, 8.33, 47.28], [0.05, 8.1, 47.27], [1.46, 10.13, 43.96], [3.82, 9.95, 43.97], [2.64, 8.22, 42.33], [0.06, 8.22, 41.3], [2.64, 10.04, 40.33], [0.06, 10.05, 39.31], [4.04, 8.33, 37.66], [1.23, 8.1, 37.65], [2.64, 10.13, 34.34], [5.0, 9.95, 34.35], [3.83, 8.22, 32.71], [1.26, 8.23, 31.67], [3.84, 10.05, 30.71], [1.27, 10.02, 29.64], [5.14, 8.2, 28.16], [2.49, 8.21, 28.01], [0.26, 6.37, 53.58], [2.65, 6.39, 53.57], [1.46, 4.55, 51.97], [4.04, 4.56, 50.91], [1.46, 6.38, 49.96], [4.04, 6.39, 48.93], [2.86, 4.67, 47.28], [0.05, 4.44, 47.27], [1.46, 6.47, 43.96], [3.82, 6.29, 43.97], [2.64, 4.56, 42.33], [0.06, 4.56, 41.3], [2.64, 6.38, 40.33], [0.06, 6.39, 39.31], [4.04, 4.67, 37.66], [1.23, 4.44, 37.65], [2.64, 6.47, 34.34], [5.0, 6.29, 34.35], [3.83, 4.56, 32.71], [1.24, 4.55, 31.67], [3.83, 6.39, 30.74], [1.25, 6.4, 29.67], [5.14, 4.61, 28.03], [2.53, 4.56, 28.2], [0.26, 2.71, 53.58], [2.65, 2.73, 53.57], [1.46, 0.89, 51.97], [4.04, 0.9, 50.91], [1.46, 2.72, 49.96], [4.04, 2.73, 48.93], [2.86, 1.01, 47.28], [0.05, 0.78, 47.27], [1.46, 2.81, 43.96], [3.82, 2.63, 43.97], [2.64, 0.9, 42.33], [0.06, 0.9, 41.3], [2.64, 2.72, 40.33], [0.06, 2.73, 39.31], [4.04, 1.01, 37.66], [1.23, 0.78, 37.65], [2.64, 2.81, 34.34], [5.0, 2.63, 34.35], [3.83, 0.9, 32.71], [1.24, 0.9, 31.64], [3.83, 2.71, 30.7], [1.24, 2.75, 29.64], [0.18, 0.81, 27.8], [2.51, 0.94, 28.17]], "relaxed_positions_A": [[3.08, 2.25, 6.9], [2.46, 0.68, 7.33], [5.08, 2.25, 7.06], [0.71, 0.36, 7.17], [3.29, 5.14, 8.58], [2.57, 3.25, 8.63], [5.14, 5.09, 8.68], [0.48, 3.3, 8.79], [0.49, 0.56, 10.21], [5.11, 2.35, 10.32], [2.59, 0.47, 10.38], [3.26, 2.43, 10.44], [0.68, 3.08, 11.86], [5.16, 5.02, 11.96], [2.54, 3.15, 11.98], [3.07, 4.94, 12.1], [3.07, 2.2, 13.5], [2.54, 0.4, 13.62], [5.16, 2.28, 13.64], [0.68, 0.33, 13.74], [3.26, 5.16, 15.16], [2.58, 3.21, 15.26], [5.12, 5.09, 15.28], [0.49, 3.3, 15.39], [0.49, 0.55, 16.8], [5.12, 2.34, 16.91], [2.58, 0.47, 16.93], [3.26, 2.42, 17.04], [0.68, 3.08, 18.45], [5.16, 5.02, 18.56], [2.54, 3.15, 18.57], [3.07, 4.94, 18.69], [3.07, 2.2, 20.1], [2.54, 0.4, 20.21], [5.16, 2.28, 20.23], [0.68, 0.33, 20.34], [3.25, 5.18, 21.76], [2.58, 3.22, 21.81], [5.11, 5.1, 21.88], [0.49, 3.31, 21.97], [0.48, 0.55, 23.4], [5.14, 2.34, 23.5], [2.57, 0.49, 23.57], [3.28, 2.39, 23.6], [0.7, 3.11, 24.99], [5.1, 5.01, 25.18], [2.46, 3.42, 24.84], [3.08, 4.99, 25.28], [3.08, 7.74, 6.9], [2.46, 6.17, 7.33], [5.08, 7.74, 7.06], [0.71, 5.85, 7.17], [3.29, 10.63, 8.58], [2.57, 8.74, 8.63], [5.14, 10.58, 8.68], [0.48, 8.79, 8.79], [0.49, 6.05, 10.21], [5.11, 7.84, 10.32], [2.59, 5.96, 10.38], [3.26, 7.92, 10.44], [0.68, 8.57, 11.86], [5.16, 10.51, 11.96], [2.54, 8.64, 11.98], [3.07, 10.43, 12.1], [3.07, 7.69, 13.5], [2.54, 5.9, 13.62], [5.16, 7.77, 13.64], [0.68, 5.82, 13.74], [3.26, 10.65, 15.16], [2.58, 8.7, 15.26], [5.12, 10.58, 15.28], [0.49, 8.79, 15.39], [0.49, 6.04, 16.8], [5.12, 7.83, 16.91], [2.58, 5.96, 16.93], [3.26, 7.91, 17.04], [0.68, 8.57, 18.45], [5.16, 10.51, 18.56], [2.54, 8.64, 18.57], [3.07, 10.43, 18.69], [3.07, 7.69, 20.1], [2.54, 5.9, 20.21], [5.16, 7.77, 20.23], [0.68, 5.82, 20.34], [3.25, 10.66, 21.76], [2.58, 8.71, 21.83], [5.11, 10.58, 21.88], [0.48, 8.79, 21.98], [0.48, 6.05, 23.42], [5.13, 7.84, 23.52], [2.56, 6.0, 23.57], [3.27, 7.89, 23.63], [0.69, 8.64, 25.0], [5.1, 10.55, 25.2], [2.46, 8.93, 24.89], [3.08, 10.5, 25.3], [0.3, 10.03, 53.7], [2.69, 10.05, 53.69], [1.49, 8.21, 52.08], [4.07, 8.21, 51.03], [1.49, 10.04, 50.07], [4.07, 10.04, 49.04], [2.89, 8.33, 47.39], [0.08, 8.1, 47.38], [1.49, 10.13, 44.08], [3.86, 9.95, 44.08], [2.68, 8.21, 42.44], [0.1, 8.21, 41.41], [2.68, 10.04, 40.45], [0.09, 10.04, 39.42], [4.08, 8.33, 37.77], [1.26, 8.1, 37.76], [2.68, 10.13, 34.46], [5.04, 9.95, 34.46], [3.86, 8.21, 32.82], [1.29, 8.23, 31.8], [3.87, 10.04, 30.82], [1.29, 10.04, 29.78], [5.2, 8.21, 28.27], [2.41, 8.18, 28.06], [0.3, 6.37, 53.7], [2.69, 6.39, 53.69], [1.49, 4.55, 52.08], [4.07, 4.55, 51.03], [1.49, 6.38, 50.07], [4.07, 6.38, 49.04], [2.89, 4.67, 47.39], [0.08, 4.44, 47.38], [1.49, 6.47, 44.08], [3.86, 6.29, 44.08], [2.68, 4.55, 42.44], [0.1, 4.55, 41.41], [2.68, 6.38, 40.45], [0.09, 6.38, 39.42], [4.08, 4.67, 37.77], [1.26, 4.44, 37.76], [2.68, 6.47, 34.46], [5.04, 6.29, 34.46], [3.86, 4.55, 32.82], [1.27, 4.54, 31.8], [3.86, 6.38, 30.84], [1.28, 6.38, 29.82], [5.32, 4.61, 28.05], [2.54, 4.55, 28.34], [0.3, 2.71, 53.7], [2.69, 2.73, 53.69], [1.49, 0.89, 52.08], [4.07, 0.89, 51.03], [1.49, 2.72, 50.07], [4.07, 2.72, 49.04], [2.89, 1.01, 47.39], [0.08, 0.78, 47.38], [1.49, 2.81, 44.08], [3.86, 2.63, 44.08], [2.68, 0.89, 42.44], [0.1, 0.89, 41.41], [2.68, 2.72, 40.45], [0.09, 2.72, 39.42], [4.08, 1.01, 37.77], [1.26, 0.78, 37.76], [2.68, 2.81, 34.46], [5.04, 2.63, 34.46], [3.86, 0.89, 32.82], [1.27, 0.89, 31.78], [3.86, 2.72, 30.82], [1.28, 2.72, 29.78], [0.18, 0.85, 27.95], [2.54, 0.91, 28.27]], "largest_force_eV_per_A": 0.059}, "run_times": ["structure search with the learned potential PET-MAD and D3 (168 atoms): 251 s on 16 vCPUs (AMD EPYC).", "r²SCAN+rVV10 potentials and edges of a bulk crystal in our DFT code, 2 runs (8 to 16 atoms): 6 to 9 s each on 16 vCPUs (AMD EPYC).", "HSE06 band edges of a bulk crystal in our DFT code, 2 runs (8 to 16 atoms): 14 to 15 s each on 16 vCPUs (AMD EPYC).", "r²SCAN+rVV10 relaxation of a slab in our DFT code, 5 runs (72 to 168 atoms): 70 to 1,744 s each on 16 vCPUs (AMD EPYC, Intel Xeon).", "r²SCAN+rVV10 single point of a slab in our DFT code, 5 runs (72 to 168 atoms): 37 to 828 s each on 16 vCPUs (AMD EPYC, Intel Xeon)."]}